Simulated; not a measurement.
{"material": "P4/mbm Hf₃Ge₂(110) on Cm AlGa₃N₄(010) [wurtzite (11-20)]", "family": "metals on semiconductors and insulators", "design": {"substrate": "AlGa3N4", "film": "Hf3Ge2", "fit": 1}, "method": "One abrupt interface between two stoichiometric slabs in vacuum, at 0 K, with the film strained to the substrate. Indices are on the axes of each space group's standard setting. Each crystal was relaxed beforehand in r²SCAN+rVV10 in VASP. The learned potential PET-MAD ranked its faces and endings, and with D3 chose the arrangement, and but for magnetic metals and some other magnets set the film's thinning and inner displacements and each slab's far face, which DFT holds as they are. r²SCAN+rVV10 in our DFT code (PAW, 480 eV, dipole correction) relaxed up to 6 Å on each side of the interface, and the same atoms of each slab alone, for up to three pairs of endings. The values are those of the pair with the highest work of separation less the cost of its two cuts, which is the potential's less what the bare slabs gain in DFT. Band edges are those of the unstrained bulk crystals in HSE06, plus any spin–orbit shift from r²SCAN in VASP, lined up by the atoms' potentials in each slab's middle, and followed to the interface along any field there.", "check_against_measurements": {"summary": "The barriers were compared with published measurements on 249 pairs, whatever face was measured and with a pair's two barriers related by its measured gap, and were 0.45 eV off for electrons and 0.53 for holes (root mean square), with the largest misses on wide gaps. Their differences between two substrates under one metal beat predicting none, though for electrons only narrowly without the gaps of over 5 eV, but those between two metals on one substrate didn't: they were 0.44 eV off against 0.38, though 70% of those measured at 0.2 eV or more had the right sign. The works were compared with those of 62 pairs, mostly from liquid drops on ceramics or glass and then raised by 28% (the median by which the solid metals' calculated surface energies exceed their liquids' measured surface tensions), and were 0.76 J/m² too high on average, most of all on nitrides, SiC and diamond, and their differences were worse than predicting none (1.04 against 0.54 J/m²). The dipole is unchecked. Where two metals' barriers were calculated to differ by 0.65 eV or more, the measured difference was typically a third of that, so a ranking of metals is the calculation's, and may not hold in real contacts. The 25 electron barriers that were calculated at 0.6 eV or less, with 1.5 eV or more for holes, were 0.5 eV too low on average. About a fifth of the library was added after this comparison: most of its magnets, ordered alloys and semimetals, every crystal of over 24 atoms, and those with Pr, Nd or a noble gas. Eleven electron barriers with those metals, seven of them Cr's, were then 0.77 eV off, or 0.43 without Cr on BN, which was 2.2 eV too low. Three more were stopped unfinished.", "properties": {"electron barrier": {"bar": "missed, with an error in a change of substrate of 0.63 eV, against a bar of 0.40 and 1.31 for predicting no change", "least_change_taken_as_resolved": "0.65 eV"}, "hole barrier": {"bar": "missed, with an error in a change of substrate of 0.80 eV, against a bar of 0.40 and 1.71 for predicting no change", "least_change_taken_as_resolved": "0.8 eV"}}, "failed": {"a barrier's change between two metals on one substrate": "an error of 0.44 eV, against a bar of 0.40 and 0.38 for predicting no change", "work of separation": "an error in a change of 1.04 J/m², against a bar of 0.45 and 0.54 for predicting no change"}}, "known_limit": "Against measurements of liquid metals on crystals with a gap, this method's works of separation did worse than predicting no change. They are those of ideal, clean faces, and can be many times the measured ones, above all on diamond, SiC and nitrides. Our DFT code often warns that a k-mesh, which is shifted off Γ, lacks the crystal's symmetry. For 107 bulk crystals with that warning, the HSE06 gaps were within 0.1 eV of VASP's. Its effect on the slabs is untested.", "warnings": ["AlGa₃N₄ is a small ordered cell, which stands for a crystal whose mixed atoms are usually disordered. Its gap and band edges may differ from a random one's by a few tenths of an eV.", "Nothing tests how far the two crystals would react in time, or whether this interface could be grown. Other faces, endings or oxygen contents can give very different values."], "substrate": {"formula": "AlGa3N4", "space_group": "Cm", "lattice_lengths_A": [11.642, 3.161, 5.475], "face": "(010)", "cells_in_the_ending": 1, "outer_planes_before_relaxing": "AlGa₃N₄, AlGa₃N₄ at 1.6 Å", "on_the_relaxed_bare_face": "each element's outermost atom lies at a depth of 0.0 Å for N, 0.2 Å for Ga and 0.3 Å for Al", "hse06_gap_eV": 3.73, "r2scan_rvv10_gap_without_spin_orbit_coupling_eV": 2.87, "spin_orbit_coupling_included": true, "bare_ionisation_energy_eV": 6.68, "bare_electron_affinity_eV": 2.95}, "film": {"formula": "Hf3Ge2", "space_group": "P4/mbm", "lattice_lengths_A": [7.088, 7.088, 3.684], "face": "(110)", "cells_in_the_ending": 1, "outer_planes_before_relaxing": "Ge, Hf at 0.4 Å, Hf₂ at 1.2 Å, Hf at 2.0 Å", "on_the_relaxed_bare_face": "each element's outermost atom lies at a depth of 0.0 Å for Ge and 0.4 Å for Hf", "note": "The lattice lengths are the unstrained crystal's, and the bare levels the strained film's.", "bare_work_function_eV": 4.39}, "fit": "3 cells of Hf₃Ge₂(110) on 2 of AlGa₃N₄(010), with [1-10] along [101], in 112.5 Å² and 282 atoms; the film is strained by +2.5% and −0.9% in the plane and −0.4% along its normal", "values": {"electron_barrier_eV": 1.39, "hole_barrier_eV": 2.34, "work_of_separation_J_per_m2": 2.63, "shortest_distance_across_A": 1.92, "interface_dipole_eV": 0.05}, "standard_errors": {}, "definitions": {"electron_barrier_eV": "The substrate's conduction edge less the Fermi level.", "hole_barrier_eV": "The Fermi level less the substrate's valence edge.", "work_of_separation_J_per_m2": "The energy to part the interface into two relaxed slabs, with the film still strained.", "shortest_distance_across_A": "The shortest distance between an atom of the substrate and one of the film.", "interface_dipole_eV": "How far joining raises the film's levels against the substrate's, from where a common vacuum level puts them."}, "search": ["the learned potential PET-MAD, with D3's dispersion, relaxed 32 placings of 3 pairs of endings, and has a work of separation of 2.70 J/m² for this one", "AlGa₃N₄ ends, before relaxing and in one cell of its face, in AlGa₃N₄, AlGa₃N₄ at 1.6 Å", "Hf₃Ge₂ ends, before relaxing and in one cell of its face, in Ge, Hf at 0.4 Å, Hf₂ at 1.2 Å, Hf at 2.0 Å", "AlGa₃N₄'s indices are on its ordered cell's axes, and its (010) is the (11-20) face of its parent wurtzite"], "other_endings": ["in the same DFT with Hf₃Ge₂ ending in Hf₂Ge₂, Ge at 1.3 Å, Hf at 1.7 Å, Hf₂ at 2.5 Å, which ranks 0.87 J/m² behind: electron barrier 1.51 eV, hole barrier 2.22 eV, dipole −0.21 eV and work of separation 1.77 J/m², with a bare work function of 4.25 eV for Hf₃Ge₂ and Ge–N nearest across (its joined cell's furthest atom, of Hf, moved 0.54 Å)", "in the same DFT with Hf₃Ge₂ ending in HfGe, Ge at 1.3 Å, Hf at 1.7 Å, Hf₂ at 2.5 Å (the cut goes through a plane of Hf₂Ge₂, and leaves it partly filled, with HfGe), which ranks 1.31 J/m² behind: electron barrier 1.66 eV, hole barrier 2.07 eV, dipole −0.25 eV and work of separation 1.25 J/m², with a bare work function of 4.37 eV for Hf₃Ge₂ and Ge–N nearest across (its joined cell's furthest atom, of Hf, moved 0.58 Å)"], "bonding": "shortest distance across 1.92 Å (Ge–N, the film's atom first); contacts within 1.17 times their covalent radii and 0.7 Å of both atoms' shortest: Ge–N 1.8 per nm² at 1.92–1.93 Å, Hf–N 6.2 per nm² at 2.05–2.75 Å, Ge–Al 1.8 per nm² at 2.35–2.53 Å, Hf–Ga 6.2 per nm² at 2.60–2.89 Å", "structure": {"cell_A": [[0.001, 10.274, 0.0], [-10.951, 0.0, 0.0], [0.0, 0.0, 46.08]], "symbols": "Ga Ga Ga Al N N N N Ga Ga Ga Al N N N N Ga Ga Ga Al N N N N Ga Ga Ga Al N N N N Ga Ga Ga Al N N N N Ga Ga Ga Al N N N N Ga Ga Ga Al N N N N Ga Ga Ga Al N N N N Ga Ga Ga Al N N N N Ga Ga Ga Al N N N N Ga Ga Ga Al N N N N Ga Ga Ga Al N N N N Ga Ga Ga Al N N N N Ga Ga Ga Al N N N N Ga Ga Ga Al N N N N Ga Ga Ga Al N N N N Ga Ga Ga Al N N N N Ga Ga Ga Al N N N N Ga Ga Ga Al N N N N Ga Ga Ga Al N N N N Ga Ga Ga Al N N N N Ga Ga Ga Al N N N N Ga Ga Ga Al N N N N Ga Ga Ga Al N N N N Hf Hf Ge Ge Ge Hf Hf Hf Hf Ge Hf Hf Ge Ge Ge Hf Hf Hf Hf Ge Hf Hf Ge Ge Ge Hf Hf Hf Hf Ge Hf Hf Ge Ge Ge Hf Hf Hf Hf Ge Hf Hf Ge Ge Ge Hf Hf Hf Hf Ge Hf Hf Ge Ge Ge Hf Hf Hf Hf Ge Hf Hf Ge Ge Ge Hf Hf Hf Hf Ge Hf Hf Ge Ge Ge Hf Hf Hf Hf Ge Hf Hf Ge Ge Ge Hf Hf Hf Hf Ge", "substrate_atoms": 192, "positions_from_the_learned_potential_A": [[-2.94, 5.03, 7.0], [-4.39, 2.45, 7.02], [-2.92, 10.17, 7.01], [-4.38, 7.61, 7.04], [-2.72, 3.22, 6.86], [-4.6, 0.65, 6.75], [-2.76, 8.36, 6.81], [-4.57, 5.85, 6.8], [-0.03, 0.0, 8.32], [-1.81, 7.72, 8.33], [-5.49, 5.15, 8.32], [-1.81, 2.59, 8.36], [-5.44, 8.32, 8.39], [-1.83, 5.78, 8.36], [-0.04, 3.2, 8.37], [-1.83, 0.69, 8.36], [-2.74, 5.14, 9.97], [-4.56, 2.58, 9.98], [-2.74, 0.01, 9.98], [-4.55, 7.72, 9.98], [-2.69, 3.17, 9.96], [-4.58, 0.63, 9.94], [-2.76, 8.34, 9.96], [-4.57, 5.81, 9.95], [0.0, 10.27, 11.54], [-1.82, 7.72, 11.54], [-5.47, 5.16, 11.54], [-1.82, 2.59, 11.54], [-5.43, 8.31, 11.54], [-1.82, 5.77, 11.54], [-0.03, 3.21, 11.54], [-1.82, 0.69, 11.54], [-2.74, 5.14, 13.12], [-4.56, 2.58, 13.12], [-2.73, 0.02, 13.12], [-4.56, 7.72, 13.12], [-2.7, 3.17, 13.12], [-4.56, 0.64, 13.12], [-2.77, 8.34, 13.12], [-4.55, 5.83, 13.12], [0.0, 10.27, 14.7], [-1.82, 7.72, 14.7], [-5.47, 5.16, 14.7], [-1.82, 2.59, 14.7], [-5.43, 8.31, 14.7], [-1.82, 5.77, 14.7], [-0.03, 3.21, 14.7], [-1.82, 0.69, 14.7], [-2.74, 5.14, 16.28], [-4.56, 2.58, 16.28], [-2.73, 0.02, 16.28], [-4.56, 7.72, 16.28], [-2.7, 3.17, 16.28], [-4.56, 0.64, 16.28], [-2.77, 8.34, 16.28], [-4.55, 5.83, 16.28], [0.0, 10.27, 17.86], [-1.82, 7.72, 17.86], [-5.47, 5.16, 17.86], [-1.82, 2.59, 17.86], [-5.43, 8.31, 17.86], [-1.82, 5.77, 17.86], [-0.03, 3.21, 17.86], [-1.82, 0.69, 17.86], [-2.74, 5.14, 19.45], [-4.55, 2.58, 19.41], [-2.73, 0.02, 19.44], [-4.55, 7.72, 19.43], [-2.69, 3.18, 19.45], [-4.56, 0.64, 19.45], [-2.77, 8.35, 19.45], [-4.55, 5.83, 19.45], [-0.01, 0.0, 21.01], [-1.84, 7.7, 21.01], [-5.44, 5.17, 21.03], [-1.83, 2.59, 21.02], [-5.41, 8.31, 21.02], [-1.85, 5.76, 21.1], [-0.05, 3.2, 21.01], [-1.83, 0.69, 21.07], [-2.72, 5.13, 22.74], [-4.56, 2.59, 22.5], [-2.73, 0.01, 22.62], [-4.6, 7.74, 22.63], [-2.74, 3.16, 22.61], [-4.56, 0.65, 22.62], [-2.78, 8.34, 22.67], [-4.54, 5.85, 22.67], [-10.78, 0.06, 24.25], [-1.66, 7.68, 24.11], [-5.5, 5.28, 24.26], [-1.94, 2.46, 24.15], [-5.6, 8.38, 24.1], [-1.74, 5.79, 24.34], [-0.22, 3.27, 24.01], [-1.82, 0.56, 24.39], [-8.41, 5.03, 7.0], [-9.87, 2.45, 7.02], [-8.39, 10.17, 7.01], [-9.86, 7.61, 7.04], [-8.2, 3.22, 6.86], [-10.07, 0.65, 6.75], [-8.24, 8.36, 6.81], [-10.05, 5.85, 6.8], [-5.5, 0.0, 8.32], [-7.28, 7.72, 8.33], [-0.01, 5.15, 8.32], [-7.29, 2.59, 8.36], [-10.91, 8.32, 8.39], [-7.3, 5.78, 8.36], [-5.52, 3.2, 8.37], [-7.3, 0.69, 8.36], [-8.22, 5.14, 9.97], [-10.03, 2.58, 9.98], [-8.21, 0.01, 9.98], [-10.03, 7.72, 9.98], [-8.17, 3.17, 9.96], [-10.05, 0.63, 9.94], [-8.24, 8.34, 9.96], [-10.04, 5.81, 9.95], [-5.47, 10.27, 11.54], [-7.3, 7.72, 11.54], [-10.94, 5.16, 11.54], [-7.3, 2.59, 11.54], [-10.91, 8.31, 11.54], [-7.3, 5.77, 11.54], [-5.51, 3.21, 11.54], [-7.29, 0.69, 11.54], [-8.21, 5.14, 13.12], [-10.04, 2.58, 13.12], [-8.2, 0.02, 13.12], [-10.03, 7.72, 13.12], [-8.17, 3.17, 13.12], [-10.04, 0.64, 13.12], [-8.25, 8.34, 13.12], [-10.03, 5.83, 13.12], [-5.47, 10.27, 14.7], [-7.3, 7.72, 14.7], [-10.94, 5.16, 14.7], [-7.3, 2.59, 14.7], [-10.91, 8.31, 14.7], [-7.3, 5.77, 14.7], [-5.51, 3.21, 14.7], [-7.29, 0.69, 14.7], [-8.21, 5.14, 16.28], [-10.04, 2.58, 16.28], [-8.2, 0.02, 16.28], [-10.03, 7.72, 16.28], [-8.17, 3.17, 16.28], [-10.04, 0.64, 16.28], [-8.25, 8.34, 16.28], [-10.03, 5.83, 16.28], [-5.47, 10.27, 17.86], [-7.3, 7.72, 17.86], [-10.94, 5.16, 17.86], [-7.3, 2.59, 17.86], [-10.91, 8.31, 17.86], [-7.3, 5.77, 17.86], [-5.51, 3.21, 17.86], [-7.29, 0.69, 17.86], [-8.21, 5.14, 19.43], [-10.04, 2.58, 19.42], [-8.21, 0.02, 19.43], [-10.04, 7.72, 19.41], [-8.19, 3.18, 19.41], [-10.04, 0.64, 19.45], [-8.25, 8.34, 19.42], [-10.03, 5.82, 19.44], [-5.47, 10.27, 21.02], [-7.26, 7.72, 20.95], [-0.02, 5.14, 20.99], [-7.3, 2.59, 20.94], [-10.94, 8.32, 20.96], [-7.27, 5.78, 21.01], [-5.52, 3.22, 20.97], [-7.28, 0.69, 21.02], [-8.21, 5.12, 22.54], [-10.05, 2.58, 22.59], [-8.2, 0.04, 22.58], [-10.01, 7.72, 22.46], [-8.2, 3.18, 22.5], [-10.04, 0.66, 22.6], [-8.27, 8.38, 22.47], [-10.0, 5.84, 22.53], [-5.42, 0.12, 24.26], [-7.51, 7.72, 24.05], [-10.8, 5.22, 24.14], [-7.24, 2.59, 23.97], [-10.79, 8.34, 24.01], [-7.41, 5.76, 24.17], [-5.54, 3.29, 23.98], [-7.32, 0.72, 24.19], [-6.25, 0.08, 39.09], [-6.25, 6.58, 39.08], [-4.43, 2.0, 39.32], [-4.43, 4.66, 39.33], [-4.43, 8.47, 38.16], [-6.25, 3.33, 37.72], [-4.43, 5.9, 36.77], [-4.43, 0.76, 36.77], [-6.25, 8.47, 36.02], [-4.42, 3.33, 35.64], [-6.25, 5.06, 34.31], [-6.25, 1.6, 34.31], [-4.42, 7.11, 34.31], [-4.42, 9.83, 34.31], [-4.42, 3.33, 33.0], [-6.25, 8.47, 32.63], [-4.42, 0.76, 31.81], [-4.42, 5.9, 31.81], [-6.25, 3.33, 31.0], [-4.43, 8.47, 30.65], [-6.27, 10.15, 29.32], [-6.22, 6.76, 29.27], [-4.41, 1.97, 29.39], [-4.42, 4.69, 29.34], [-4.25, 8.47, 28.02], [-6.28, 3.3, 27.8], [-4.36, 5.87, 26.85], [-4.59, 0.83, 26.98], [-6.0, 8.42, 26.14], [-4.54, 3.24, 25.63], [-9.9, 0.08, 39.09], [-9.9, 6.58, 39.08], [-8.08, 2.0, 39.32], [-8.08, 4.66, 39.33], [-8.08, 8.47, 38.16], [-9.9, 3.33, 37.72], [-8.08, 5.9, 36.77], [-8.08, 0.76, 36.77], [-9.9, 8.47, 36.02], [-8.07, 3.33, 35.64], [-9.9, 5.06, 34.31], [-9.9, 1.6, 34.31], [-8.07, 7.11, 34.31], [-8.07, 9.83, 34.31], [-8.07, 3.33, 33.0], [-9.9, 8.47, 32.63], [-8.07, 0.76, 31.81], [-8.07, 5.9, 31.81], [-9.9, 3.33, 31.0], [-8.09, 8.44, 30.61], [-9.89, 10.15, 29.27], [-9.93, 6.75, 29.2], [-8.05, 1.88, 29.36], [-8.05, 4.79, 29.31], [-8.07, 8.46, 27.91], [-9.84, 3.29, 27.96], [-7.8, 5.87, 26.2], [-7.98, 0.63, 26.2], [-9.98, 8.26, 25.93], [-8.35, 3.26, 25.96], [-2.6, 0.08, 39.09], [-2.6, 6.58, 39.08], [-0.78, 2.0, 39.32], [-0.78, 4.66, 39.33], [-0.78, 8.47, 38.16], [-2.6, 3.33, 37.72], [-0.78, 5.9, 36.77], [-0.78, 0.76, 36.77], [-2.6, 8.47, 36.02], [-0.77, 3.33, 35.64], [-2.6, 5.06, 34.31], [-2.6, 1.6, 34.31], [-0.77, 7.11, 34.31], [-0.77, 9.83, 34.31], [-0.77, 3.33, 33.0], [-2.6, 8.47, 32.63], [-0.77, 0.76, 31.81], [-0.77, 5.9, 31.81], [-2.6, 3.33, 31.0], [-0.75, 8.46, 30.61], [-2.58, 10.2, 29.34], [-2.59, 6.75, 29.36], [-0.8, 1.94, 29.35], [-0.82, 4.74, 29.27], [-0.93, 8.52, 27.8], [-2.62, 3.32, 27.6], [-1.21, 5.97, 26.45], [-0.67, 0.82, 26.83], [-2.8, 9.39, 25.74], [-0.41, 3.36, 25.93]], "relaxed_positions_A": [[-2.94, 5.03, 7.0], [-4.39, 2.45, 7.02], [-2.92, 10.17, 7.01], [-4.38, 7.61, 7.04], [-2.72, 3.22, 6.86], [-4.6, 0.65, 6.75], [-2.76, 8.36, 6.81], [-4.57, 5.85, 6.8], [-0.03, 0.0, 8.32], [-1.81, 7.72, 8.33], [-5.49, 5.15, 8.32], [-1.81, 2.59, 8.36], [-5.44, 8.32, 8.39], [-1.83, 5.78, 8.36], [-0.04, 3.2, 8.37], [-1.83, 0.69, 8.36], [-2.74, 5.14, 9.97], [-4.56, 2.58, 9.98], [-2.74, 0.01, 9.98], [-4.55, 7.72, 9.98], [-2.69, 3.17, 9.96], [-4.58, 0.63, 9.94], [-2.76, 8.34, 9.96], [-4.57, 5.81, 9.95], [0.0, 10.27, 11.54], [-1.82, 7.72, 11.54], [-5.47, 5.16, 11.54], [-1.82, 2.59, 11.54], [-5.43, 8.31, 11.54], [-1.82, 5.77, 11.54], [-0.03, 3.21, 11.54], [-1.82, 0.69, 11.54], [-2.74, 5.14, 13.12], [-4.56, 2.58, 13.12], [-2.73, 0.02, 13.12], [-4.56, 7.72, 13.12], [-2.7, 3.17, 13.12], [-4.56, 0.64, 13.12], [-2.77, 8.34, 13.12], [-4.55, 5.83, 13.12], [0.0, 10.27, 14.7], [-1.82, 7.72, 14.7], [-5.47, 5.16, 14.7], [-1.82, 2.59, 14.7], [-5.43, 8.31, 14.7], [-1.82, 5.77, 14.7], [-0.03, 3.21, 14.7], [-1.82, 0.69, 14.7], [-2.74, 5.14, 16.28], [-4.56, 2.58, 16.28], [-2.73, 0.02, 16.28], [-4.56, 7.72, 16.28], [-2.7, 3.17, 16.28], [-4.56, 0.64, 16.28], [-2.77, 8.34, 16.28], [-4.55, 5.83, 16.28], [0.0, 10.27, 17.86], [-1.82, 7.72, 17.86], [-5.47, 5.16, 17.86], [-1.82, 2.59, 17.86], [-5.43, 8.31, 17.86], [-1.82, 5.77, 17.86], [-0.03, 3.21, 17.86], [-1.82, 0.69, 17.86], [-2.74, 5.14, 19.47], [-4.55, 2.58, 19.42], [-2.73, 0.02, 19.45], [-4.55, 7.72, 19.43], [-2.69, 3.18, 19.45], [-4.56, 0.64, 19.44], [-2.77, 8.34, 19.44], [-4.55, 5.82, 19.44], [-0.01, -0.0, 21.03], [-1.85, 7.7, 21.03], [-5.44, 5.17, 21.05], [-1.83, 2.6, 21.04], [-5.42, 8.32, 21.0], [-1.85, 5.76, 21.09], [-0.04, 3.2, 21.0], [-1.83, 0.69, 21.06], [-2.73, 5.14, 22.76], [-4.57, 2.6, 22.52], [-2.72, 0.01, 22.64], [-4.6, 7.75, 22.62], [-2.74, 3.16, 22.62], [-4.55, 0.65, 22.62], [-2.79, 8.34, 22.64], [-4.54, 5.86, 22.65], [-10.79, 0.06, 24.27], [-1.72, 7.68, 24.16], [-5.49, 5.34, 24.31], [-1.97, 2.47, 24.21], [-5.64, 8.39, 24.05], [-1.75, 5.78, 24.36], [-0.24, 3.28, 23.97], [-1.85, 0.56, 24.39], [-8.41, 5.03, 7.0], [-9.87, 2.45, 7.02], [-8.39, 10.17, 7.01], [-9.86, 7.61, 7.04], [-8.2, 3.22, 6.86], [-10.07, 0.65, 6.75], [-8.24, 8.36, 6.81], [-10.05, 5.85, 6.8], [-5.5, 0.0, 8.32], [-7.28, 7.72, 8.33], [-0.01, 5.15, 8.32], [-7.29, 2.59, 8.36], [-10.91, 8.32, 8.39], [-7.3, 5.78, 8.36], [-5.52, 3.2, 8.37], [-7.3, 0.69, 8.36], [-8.22, 5.14, 9.97], [-10.03, 2.58, 9.98], [-8.21, 0.01, 9.98], [-10.03, 7.72, 9.98], [-8.17, 3.17, 9.96], [-10.05, 0.63, 9.94], [-8.24, 8.34, 9.96], [-10.04, 5.81, 9.95], [-5.47, 10.27, 11.54], [-7.3, 7.72, 11.54], [-10.94, 5.16, 11.54], [-7.3, 2.59, 11.54], [-10.91, 8.31, 11.54], [-7.3, 5.77, 11.54], [-5.51, 3.21, 11.54], [-7.29, 0.69, 11.54], [-8.21, 5.14, 13.12], [-10.04, 2.58, 13.12], [-8.2, 0.02, 13.12], [-10.03, 7.72, 13.12], [-8.17, 3.17, 13.12], [-10.04, 0.64, 13.12], [-8.25, 8.34, 13.12], [-10.03, 5.83, 13.12], [-5.47, 10.27, 14.7], [-7.3, 7.72, 14.7], [-10.94, 5.16, 14.7], [-7.3, 2.59, 14.7], [-10.91, 8.31, 14.7], [-7.3, 5.77, 14.7], [-5.51, 3.21, 14.7], [-7.29, 0.69, 14.7], [-8.21, 5.14, 16.28], [-10.04, 2.58, 16.28], [-8.2, 0.02, 16.28], [-10.03, 7.72, 16.28], [-8.17, 3.17, 16.28], [-10.04, 0.64, 16.28], [-8.25, 8.34, 16.28], [-10.03, 5.83, 16.28], [-5.47, 10.27, 17.86], [-7.3, 7.72, 17.86], [-10.94, 5.16, 17.86], [-7.3, 2.59, 17.86], [-10.91, 8.31, 17.86], [-7.3, 5.77, 17.86], [-5.51, 3.21, 17.86], [-7.29, 0.69, 17.86], [-8.21, 5.14, 19.44], [-10.04, 2.58, 19.43], [-8.21, 0.02, 19.44], [-10.04, 7.72, 19.42], [-8.19, 3.18, 19.41], [-10.04, 0.64, 19.44], [-8.25, 8.34, 19.42], [-10.03, 5.82, 19.44], [-5.47, 10.27, 21.03], [-7.27, 7.72, 20.98], [-0.01, 5.14, 21.0], [-7.3, 2.59, 20.95], [-10.95, 8.32, 20.97], [-7.28, 5.78, 21.01], [-5.52, 3.22, 20.96], [-7.28, 0.69, 21.01], [-8.2, 5.13, 22.57], [-10.05, 2.58, 22.59], [-8.2, 0.05, 22.61], [-10.03, 7.73, 22.49], [-8.2, 3.19, 22.49], [-10.04, 0.66, 22.6], [-8.28, 8.39, 22.47], [-10.0, 5.84, 22.52], [-5.42, 0.13, 24.29], [-7.56, 7.74, 24.09], [-10.8, 5.22, 24.14], [-7.24, 2.6, 23.99], [-10.81, 8.34, 24.04], [-7.41, 5.78, 24.18], [-5.53, 3.32, 23.99], [-7.33, 0.73, 24.2], [-6.24, 0.08, 39.11], [-6.24, 6.58, 39.11], [-4.42, 2.0, 39.35], [-4.41, 4.66, 39.35], [-4.41, 8.47, 38.19], [-6.24, 3.33, 37.75], [-4.41, 5.9, 36.8], [-4.42, 0.76, 36.8], [-6.24, 8.47, 36.05], [-4.41, 3.33, 35.67], [-6.24, 5.06, 34.34], [-6.24, 1.6, 34.34], [-4.41, 7.11, 34.34], [-4.41, 9.83, 34.34], [-4.41, 3.33, 33.03], [-6.24, 8.47, 32.66], [-4.41, 0.76, 31.84], [-4.41, 5.9, 31.84], [-6.24, 3.33, 31.02], [-4.42, 8.46, 30.66], [-6.23, 10.16, 29.33], [-6.2, 6.74, 29.26], [-4.41, 1.99, 29.39], [-4.39, 4.68, 29.34], [-4.23, 8.46, 28.04], [-6.28, 3.3, 27.81], [-4.35, 5.84, 26.84], [-4.62, 0.8, 26.98], [-5.91, 8.4, 26.09], [-4.55, 3.22, 25.65], [-9.89, 0.08, 39.11], [-9.89, 6.58, 39.11], [-8.07, 2.0, 39.35], [-8.06, 4.66, 39.35], [-8.06, 8.47, 38.19], [-9.89, 3.33, 37.75], [-8.06, 5.9, 36.8], [-8.07, 0.76, 36.8], [-9.89, 8.47, 36.05], [-8.06, 3.33, 35.67], [-9.89, 5.06, 34.34], [-9.89, 1.6, 34.34], [-8.06, 7.11, 34.34], [-8.06, 9.83, 34.34], [-8.06, 3.33, 33.03], [-9.89, 8.47, 32.66], [-8.06, 0.76, 31.84], [-8.06, 5.9, 31.84], [-9.89, 3.33, 31.02], [-8.07, 8.43, 30.61], [-9.89, 10.17, 29.27], [-9.93, 6.74, 29.22], [-8.03, 1.88, 29.38], [-8.05, 4.78, 29.34], [-8.05, 8.49, 27.93], [-9.81, 3.25, 27.98], [-7.81, 5.89, 26.25], [-7.91, 0.64, 26.27], [-9.99, 8.27, 25.95], [-8.31, 3.3, 25.97], [-2.59, 0.08, 39.11], [-2.59, 6.58, 39.11], [-0.77, 2.0, 39.35], [-0.76, 4.66, 39.35], [-0.76, 8.47, 38.19], [-2.59, 3.33, 37.75], [-0.76, 5.9, 36.8], [-0.76, 0.76, 36.8], [-2.59, 8.47, 36.05], [-0.76, 3.33, 35.67], [-2.59, 5.06, 34.34], [-2.59, 1.6, 34.34], [-0.76, 7.11, 34.34], [-0.76, 9.83, 34.34], [-0.76, 3.33, 33.03], [-2.58, 8.47, 32.66], [-0.76, 0.76, 31.84], [-0.76, 5.9, 31.84], [-2.59, 3.33, 31.02], [-0.75, 8.47, 30.61], [-2.57, 10.22, 29.35], [-2.58, 6.73, 29.37], [-0.79, 1.96, 29.36], [-0.8, 4.72, 29.27], [-0.91, 8.5, 27.85], [-2.6, 3.29, 27.52], [-1.15, 5.96, 26.45], [-0.64, 0.8, 26.85], [-2.78, 9.41, 25.77], [-0.27, 3.3, 25.89]], "largest_force_eV_per_A": 0.062}, "run_times": ["structure search with the learned potential PET-MAD and D3 (282 atoms): 1,037 s on 16 vCPUs (AMD EPYC).", "r²SCAN+rVV10 potentials and edges of a bulk crystal in our DFT code (8 atoms): 8 s on 16 vCPUs (Intel Xeon).", "HSE06 band edges of a bulk crystal in our DFT code (8 atoms): 14 s on 16 vCPUs (Intel Xeon).", "r²SCAN+rVV10 relaxation of a slab in our DFT code, 7 runs (90 to 282 atoms): 123 to 2,086 s each on 16 vCPUs (AMD EPYC).", "r²SCAN+rVV10 single point of a slab in our DFT code, 3 runs (282 atoms): 353 to 831 s each on 60 vCPUs (Intel Xeon).", "r²SCAN+rVV10 single point of a slab in our DFT code, 5 runs (90 to 192 atoms): 124 to 292 s each on 16 vCPUs (AMD EPYC)."]}